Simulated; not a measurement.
{"material": "amorphous Si₅₀La₄₁Ti₉ oxynitride with 33% N", "family": "silicate, aluminate and oxynitride glasses", "design": {"Al": 0, "Mg": 0, "Sr": 0, "La": 41, "Y": 0, "Sc": 0, "Ta": 0, "Ti": 9, "nitrogen": 33}, "nominal_atomic_percent": {"Si": 19.68, "La": 16.14, "Ti": 3.54, "O": 40.63, "N": 20.01}, "method": "One small cell of this glass, which a learned potential quenched from the melt. r²SCAN in the DFT code relaxed the atoms without spin, in a cell whose volume the potential had set, and HSE06 was run on the result. A gap lies between a cell's highest filled and lowest empty levels at Γ, so tail and defect states count. The formation energy is from the elements' crystals and O₂ and N₂ molecules, with no correction. The quench is many orders of magnitude faster than any real melt's, and the glass has no hydrogen or pores, so a deposited film may be denser or lighter. This composition may crystallise, unmix or lose nitrogen when it is really melted.", "check_against_measurements": "None of these values has been checked against measurements.", "atoms_in_the_cell": {"La": 12, "N": 16, "O": 32, "Si": 16, "Ti": 3}, "shows_crystalline_order": false, "formation_energy_ev_per_atom": -2.627, "r2scan_gap_ev": 2.649, "hse06_gap_ev": 3.747, "relaxation": {"converged": true, "steps": 31, "energy_change_ev": -0.416, "largest_force_left_ev_per_angstrom": 0.041}, "structure_from_the_learned_potential": {"cubic_cell_side_angstrom": 10.367, "positions_angstrom": {"La": [[4.617, 3.444, 9.097], [3.17, 7.632, 7.485], [10.275, 4.446, 7.793], [9.154, 6.52, 4.71], [6.974, 6.19, 0.589], [5.618, 9.737, 9.545], [2.457, 9.408, 0.973], [5.154, 1.76, 2.719], [2.05, 9.591, 4.638], [10.187, 2.342, 4.212], [9.716, 9.076, 7.219], [5.202, 5.497, 4.546]], "N": [[2.392, 1.943, 3.068], [4.166, 1.011, 4.837], [7.4, 2.809, 3.98], [1.883, 6.655, 0.648], [4.039, 1.521, 7.576], [5.845, 6.743, 6.721], [1.236, 4.066, 1.439], [3.362, 3.811, 5.026], [9.825, 8.198, 0.616], [0.113, 6.547, 2.714], [7.736, 8.647, 5.655], [9.721, 5.449, 10.199], [9.628, 2.777, 9.956], [7.108, 5.428, 2.923], [5.025, 9.345, 6.754], [10.007, 0.07, 9.303]], "O": [[9.165, 0.352, 4.653], [6.899, 3.105, 1.329], [1.565, 1.642, 5.49], [6.48, 1.231, 6.36], [8.467, 5.76, 7.051], [0.592, 7.269, 8.564], [0.767, 9.337, 2.677], [6.077, 8.096, 1.309], [6.68, 10.144, 3.492], [4.602, 5.484, 0.607], [8.711, 8.504, 3.174], [1.464, 1.877, 8.493], [9.095, 2.943, 6.369], [3.111, 10.269, 9.36], [6.39, 4.219, 6.404], [3.958, 7.774, 9.761], [3.655, 2.707, 0.786], [3.093, 5.444, 8.806], [2.969, 6.376, 5.613], [8.088, 0.203, 0.802], [6.563, 5.045, 8.856], [0.723, 4.809, 5.307], [2.562, 5.569, 3.259], [3.518, 8.767, 2.934], [9.176, 3.704, 2.131], [6.52, 1.733, 9.403], [0.356, 8.071, 5.489], [1.294, 1.45, 0.729], [7.848, 8.79, 9.201], [4.823, 10.346, 1.403], [5.539, 7.859, 4.381], [1.948, 9.865, 7.118]], "Si": [[2.213, 2.624, 1.545], [8.042, 9.607, 4.27], [0.296, 6.875, 10.126], [3.419, 6.267, 10.209], [10.083, 8.148, 2.321], [2.624, 0.719, 8.023], [6.847, 5.553, 7.335], [6.092, 8.248, 5.95], [10.036, 4.056, 0.724], [4.907, 0.677, 6.355], [2.278, 5.102, 4.861], [0.397, 1.486, 9.7], [8.941, 9.489, 10.204], [7.601, 3.863, 2.682], [1.447, 5.718, 2.075], [2.916, 2.208, 4.716]], "Ti": [[7.367, 2.713, 5.828], [7.859, 1.938, 0.138], [5.359, 8.922, 2.722]]}}, "structure_relaxed_by_dft": {"cubic_cell_side_angstrom": 10.367, "positions_angstrom": {"La": [[4.704, 3.515, 9.192], [2.489, 7.912, 7.455], [0.286, 4.21, 7.831], [9.264, 6.842, 5.155], [7.037, 6.214, 0.611], [5.618, 9.815, 9.333], [2.53, 9.13, 0.873], [4.937, 1.708, 2.745], [1.975, 9.826, 4.446], [10.179, 2.682, 4.181], [9.547, 10.212, 6.9], [5.327, 5.57, 4.653]], "N": [[2.321, 1.959, 3.24], [4.028, 1.089, 5.002], [7.603, 3.105, 4.237], [1.74, 6.483, 0.691], [4.202, 1.472, 7.762], [6.551, 6.787, 6.448], [1.086, 3.936, 1.63], [3.419, 3.943, 5.095], [9.582, 7.945, 0.51], [10.262, 6.401, 2.777], [7.85, 9.05, 5.56], [9.691, 5.224, 10.124], [9.668, 2.529, 10.075], [6.736, 5.295, 2.714], [5.158, 9.358, 6.751], [10.325, 10.208, 9.331]], "O": [[9.355, 0.458, 4.25], [6.741, 2.775, 1.556], [1.454, 2.083, 5.675], [6.496, 1.286, 6.295], [8.672, 5.243, 7.05], [0.607, 6.988, 8.569], [0.791, 9.041, 2.484], [5.931, 8.089, 1.154], [6.732, 10.282, 3.295], [4.484, 5.385, 0.374], [8.656, 8.485, 3.104], [1.564, 1.886, 8.654], [9.183, 2.44, 6.548], [3.038, 10.026, 9.196], [6.299, 4.167, 6.642], [3.577, 7.533, 9.519], [3.597, 2.736, 0.943], [2.726, 5.004, 8.857], [3.054, 6.54, 5.644], [8.258, 0.075, 0.724], [6.61, 5.24, 8.892], [0.794, 5.001, 5.476], [2.43, 5.615, 3.318], [3.605, 8.939, 2.965], [8.951, 3.634, 2.01], [6.721, 1.711, 9.429], [0.397, 8.421, 5.775], [1.391, 1.302, 0.856], [7.931, 9.051, 8.88], [4.833, 0.004, 1.26], [5.714, 7.995, 4.307], [1.955, 10.204, 6.925]], "Si": [[2.161, 2.558, 1.672], [8.117, 9.768, 4.039], [0.2, 6.67, 10.1], [3.174, 6.039, 10.069], [9.957, 7.973, 2.228], [2.694, 0.772, 8.053], [7.069, 5.484, 7.357], [6.284, 8.379, 5.876], [9.977, 3.903, 0.728], [4.939, 0.687, 6.396], [2.344, 5.245, 4.95], [0.508, 1.325, 9.832], [9.032, 9.379, 10.03], [7.443, 3.813, 2.711], [1.289, 5.641, 2.165], [2.87, 2.368, 4.88]], "Ti": [[7.443, 2.787, 6.031], [7.888, 1.821, 0.342], [5.43, 8.949, 2.63]]}}, "run_times": ["a learned potential's quench at 7 K/ps in LAMMPS, 4 melts to a run, 4 runs (399 to 401 atoms): 3,867 to 3,910 s each on 4 vCPUs (AMD EPYC).", "a learned potential's quench of 6 small cells in LAMMPS (79 atoms): 217 s on 4 vCPUs (AMD EPYC).", "r²SCAN relaxation, 6 runs (79 to 81 atoms): 48 to 224 s each on 16 vCPUs (AMD EPYC, Intel Xeon).", "r²SCAN single point, 6 runs (79 to 81 atoms): 7 to 12 s each on 16 vCPUs (AMD EPYC, Intel Xeon).", "HSE06 single point, 6 runs (79 to 81 atoms): 15 to 41 s each on 16 vCPUs (AMD EPYC, Intel Xeon)."]}